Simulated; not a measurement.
{"title": "Cl dissolved in Fe, between its sites and at its vacancies", "series": ["Cl in elemental metals, at vacancies", "Cl in elemental metals, between the sites", "Light impurities in Fe, at vacancies", "Light impurities in Fe, between the sites"], "method": "Plane-wave PAW DFT in VASP 6.6.1, in a neutral periodic cell of the ideal crystal, of fixed size, with no spin–orbit coupling. The crystal is treated as wholly ferromagnetic, even above its Curie point, and RPBE leads since r²SCAN overstates such metals' magnetism. No other magnetic order was tried. The learned potentials PET-OMat-S 1.0 and PET-MAD-S 1.6 proposed structures and shaped the optimiser's steps, and give none of the values. PET-MAD-S 1.6 found no usable interstitial path here. RPBE relaxed them with quicker settings: a coarse 2×2×2 k-mesh, a smearing of 0.2 eV, a cutoff of 400 eV, and softer PAW datasets, some with fewer semicore shells. Those also gave the guest's force constants, by central differences with the host held still. Its final energies are single points at 500 eV, with the recommended or harder datasets, on a 5×5×5 mesh in the coarse mesh's density (Harris's energy), extrapolated from a smearing of 0.1 eV to none. For those each structure was given any symmetry that it had within 0.1 Å, and stretched to those datasets' lattice, which was relaxed at 800 eV. r²SCAN and PBEsol gave single points at those structures on the coarse mesh, stretched to each one's own lattice, and take RPBE's correction for the mesh and its force constants. Each relaxed its own gases and elements.", "search": "Each potential relaxed the guest from starts all over the crystal and within 2.8 Å of each vacancy, and shook the lowest forms. RPBE screened the unlike low ones by single points, and relaxed the likeliest. A lower form can be missed, and the guest meets no other defect or guest. Twenty random cases were searched again, harder and from another seed but with the same potentials. They gave no lower interstitial, and one trap that was 0.04 eV lower. ", "definitions": "A solution energy is that of putting one guest atom in the crystal, in the lowest form found, and is positive where that costs energy. It's static unless it has the zero-point energies, of the guest and the gas alone. At a vacancy the guest may take the empty site or lie beside it, and the removed atom joins the host. A binding energy is that gained when an interstitial guest meets a vacancy that is already there. A solubility is the guests per host atom in equilibrium with 1 bar of each named gas, for an ideal gas and guests that don't meet. Above about −2 it only says how far the guest's activity must fall for the solution to be dilute, and any compound that the guest forms with the host would cap it. Values at a temperature count the guest's own harmonic vibrations and its equivalent places, but not the host's vibrations, expansion, melting or changes of phase, which can be worth a decade or two. A relaxation volume is the defect's swelling of the crystal at a fixed shape: the rise in the cell's pressure times its volume, over the bulk modulus for an even scaling of the perfect crystal. A free crystal's can differ much where the crystal is anisotropic or its atoms shift under pressure, and a small one even in sign. The strain energy is roughly what the even swelling would release, and hasn't been taken off.", "known_errors": "We found no sound measurement for this sort of guest and host, so these values are unchecked. In tests, a still finer mesh moved solution and binding energies by up to 0.07 eV (6%) in eight cases, harder datasets at 600 eV by up to 0.04 eV (1%) in six, and a self-consistent density moved five solution energies by up to 0.03 eV (1%). Seventeen metals' vacancies were within 3% of a second program's. The fine mesh's own correction can be 0.6 eV (20 to 60%), so the other methods, which borrow it, aren't wholly independent. The cell's size wasn't tested. Relaxation volumes come from the coarse mesh, and were up to 12% off for five interstitials, and probably about 20% for copper's vacancy, though one doubtful test gave 50%.", "doubts": ["Some of these results are doubtful; see the notes after them."], "host": {"name": "Fe", "structure": "body-centred cubic", "space_group": "Im-3m (229)", "RPBE lattice constants, Å": [2.862, 2.862, 2.862], "RPBE bulk modulus, under a uniform stretch with no relaxation, GPa": 164, "supercell": "108 sites, about 12 Å or more from their images", "moment, μB per atom": {"RPBE": 2.27, "r²SCAN": 2.71, "PBEsol": 2.08}}, "forms": {"as an interstitial": {"solution energy, eV": {"from Cl₂ gas": {"static": {"RPBE": 4.77, "r²SCAN": 3.75, "PBEsol": 4.64}, "with zero-point energies": {"RPBE": 4.82, "r²SCAN": 3.8, "PBEsol": 4.69}}, "from HCl, leaving H₂": {"static": {"RPBE": 5.68, "r²SCAN": 4.73, "PBEsol": 5.58}, "with zero-point energies": {"RPBE": 5.7, "r²SCAN": 4.74, "PBEsol": 5.6}}}, "agreement": "RPBE, r²SCAN and PBEsol put the static solution energy from Cl₂ gas from 3.75 to 4.77 eV, a spread of 21% of RPBE's value.", "log₁₀ of the solubility in this form": {"under Cl₂": {"100 °C": {"RPBE": -69.5, "r²SCAN": -55.6, "PBEsol": -67.4}, "400 °C": {"RPBE": -40.4, "r²SCAN": -32.8, "PBEsol": -39.2}, "800 °C": {"RPBE": -26.9, "r²SCAN": -22.2, "PBEsol": -26.0}}, "under HCl and H₂": {"100 °C": {"RPBE": -81.9, "r²SCAN": -68.9, "PBEsol": -80.2}, "400 °C": {"RPBE": -47.5, "r²SCAN": -40.4, "PBEsol": -46.5}, "800 °C": {"RPBE": -31.5, "r²SCAN": -27.1, "PBEsol": -30.8}}}, "RPBE's lowest form": {"form": "The guest lies 1.43 Å from the nearest site, which is one of Fe.", "guest's nearest atoms' distances, Å": {"Fe": [2.0, 2.0, 2.14, 2.14, 2.14, 2.14]}, "guest's Bader charge, e": -0.85, "guest's Bader volume, Å³": 12.4, "guest's moment, μB": 0.0, "change in the cell's moment, μB": -0.1, "quanta of the guest's vibrations, meV": [36, 36, 62], "relaxation volume, Å³": 26.4, "strain energy of the fixed cell, eV": 0.28, "atoms around the guest (x y z from it, Å)": "Fe 0.00 0.00 -2.00; Fe 0.00 0.00 2.00; Fe 1.52 -1.52 0.00; Fe -1.52 1.52 0.00; Fe -1.52 -1.52 0.00; Fe 1.52 1.52 0.00; Fe 2.88 0.00 1.47; Fe 0.00 2.88 1.47; Fe 0.00 -2.88 -1.47; Fe -2.88 0.00 -1.47; Fe 0.00 -2.88 1.47; Fe -2.88 0.00 1.47; Fe 2.88 0.00 -1.47; Fe 0.00 2.88 -1.47"}, "other low forms": [{"static energy over that form, eV": {"RPBE": 0.15, "r²SCAN": 0.47, "PBEsol": -0.11}, "in RPBE": {"form": "The guest lies 1.47 Å from the nearest site, which is one of Fe.", "guest's nearest atoms' distances, Å": {"Fe": [1.99, 2.02, 2.02, 2.06, 2.45]}, "guest's Bader charge, e": -0.79, "guest's Bader volume, Å³": 12.5, "guest's moment, μB": -0.01, "change in the cell's moment, μB": -2.0, "quanta of the guest's vibrations, meV": [32, 51, 54], "relaxation volume, Å³": 23.8, "strain energy of the fixed cell, eV": 0.23, "atoms around the guest (x y z from it, Å)": "Fe 0.00 1.75 -0.95; Fe -1.83 -0.26 0.82; Fe 1.83 -0.26 0.82; Fe 0.00 -1.90 -0.79; Fe 0.00 1.26 2.10; Fe 1.44 -0.16 -2.16; Fe -1.44 -0.16 -2.16; Fe 0.00 -1.63 2.13; Fe 1.47 2.75 0.69; Fe -1.47 2.75 0.69; Fe -2.91 1.30 -0.75; Fe 2.91 1.30 -0.75; Fe -2.93 -1.65 -0.76; Fe 2.93 -1.65 -0.76; Fe 1.48 -3.08 0.71; Fe -1.48 -3.08 0.71"}}]}, "at a vacancy": {"lone vacancy's formation energy, eV": {"RPBE": 2.0, "r²SCAN": 2.07, "PBEsol": 2.44}, "solution energy, with the making of the vacancy, eV": {"from Cl₂ gas": {"static": {"RPBE": 2.65, "r²SCAN": 1.57, "PBEsol": 2.32}, "with zero-point energies": {"RPBE": 2.64, "r²SCAN": 1.56, "PBEsol": 2.32}}, "from HCl, leaving H₂": {"static": {"RPBE": 3.56, "r²SCAN": 2.54, "PBEsol": 3.26}, "with zero-point energies": {"RPBE": 3.52, "r²SCAN": 2.5, "PBEsol": 3.22}}}, "binding energy, eV": {"static": {"RPBE": 4.13, "r²SCAN": 4.25, "PBEsol": 4.75}, "with zero-point energies": {"RPBE": 4.18, "r²SCAN": 4.31, "PBEsol": 4.81}}, "agreement": "RPBE, r²SCAN and PBEsol put the static binding energy from 4.13 to 4.75 eV, a spread of 15% of RPBE's value.", "log₁₀ of the vacancies per host atom that would trap half of the guests": {"100 °C": {"RPBE": -57.8, "r²SCAN": -59.5, "PBEsol": -66.0}, "400 °C": {"RPBE": -32.8, "r²SCAN": -33.8, "PBEsol": -37.3}, "800 °C": {"RPBE": -21.2, "r²SCAN": -21.9, "PBEsol": -24.0}}, "log₁₀ of the solubility in this form, with vacancies in equilibrium": {"under Cl₂": {"100 °C": {"RPBE": -38.7, "r²SCAN": -24.1, "PBEsol": -34.3}, "400 °C": {"RPBE": -22.6, "r²SCAN": -14.5, "PBEsol": -20.1}, "800 °C": {"RPBE": -15.1, "r²SCAN": -10.0, "PBEsol": -13.5}}, "under HCl and H₂": {"100 °C": {"RPBE": -51.1, "r²SCAN": -37.4, "PBEsol": -47.1}, "400 °C": {"RPBE": -29.7, "r²SCAN": -22.0, "PBEsol": -27.4}, "800 °C": {"RPBE": -19.6, "r²SCAN": -14.8, "PBEsol": -18.2}}}, "in RPBE": {"form": "The guest is on a site of Fe, 0.0 Å from its centre.", "guest's nearest atoms' distances, Å": {"Fe": [2.52, 2.52, 2.52, 2.52, 2.52, 2.52, 2.52, 2.52, 2.92, 2.92, 2.92, 2.92, 2.92, 2.92]}, "guest's Bader charge, e": -0.71, "guest's Bader volume, Å³": 14.9, "guest's moment, μB": 0.12, "change in the cell's moment, μB": -0.1, "quanta of the guest's vibrations, meV": [7, 7, 7], "relaxation volume, Å³": 9.0, "strain energy of the fixed cell, eV": 0.03, "atoms around the guest (x y z from it, Å)": "Fe -1.46 -1.46 -1.46; Fe 1.46 -1.46 1.46; Fe -1.46 1.46 1.46; Fe -1.46 -1.46 1.46; Fe 1.46 1.46 -1.46; Fe 1.46 -1.46 -1.46; Fe -1.46 1.46 -1.46; Fe 1.46 1.46 1.46; Fe 0.00 -2.92 0.00; Fe -2.92 0.00 0.00; Fe 0.00 0.00 2.92; Fe 2.92 0.00 0.00; Fe 0.00 0.00 -2.92; Fe 0.00 2.92 0.00"}}}, "notes_on_the_results": {"doubts": ["The fixed cell holds 0.28 eV of strain with the lowest interstitial, and in a larger one its energy would probably be lower by half of that or more."]}, "run_times": ["a perfect crystal, relaxed in r²SCAN in VASP, 2 runs (1 atoms): 82 to 92 s each on 32 vCPUs (AMD EPYC, Intel Xeon).", "a perfect crystal, relaxed in PBEsol in VASP, 2 runs (1 atoms): 87 to 93 s each on 32 vCPUs (AMD EPYC).", "a perfect crystal, relaxed in RPBE in VASP, 3 runs (1 atoms): 46 to 100 s each on 32 vCPUs (AMD EPYC, Intel Xeon).", "a reference gas, relaxed in r²SCAN in VASP, with its vibrations, 3 runs (2 atoms): 197 to 272 s each on 16 vCPUs (AMD EPYC).", "a reference gas, relaxed in PBEsol in VASP, with its vibrations, 3 runs (2 atoms): 118 to 195 s each on 16 vCPUs (AMD EPYC).", "a reference gas, relaxed in RPBE in VASP, with its vibrations, 3 runs (2 atoms): 90 to 118 s each on 16 vCPUs (AMD EPYC).", "single points in RPBE in VASP, with Bader charges by critic2, and RPBE's levels on the fine mesh, 7 runs (107 to 109 atoms): 3,296 to 9,766 s each on 32 vCPUs (AMD EPYC, Intel Xeon).", "a r²SCAN single point in VASP, on the coarse mesh, 7 runs (107 to 109 atoms): 3,121 to 8,136 s each on 16 vCPUs (AMD EPYC, Intel Xeon).", "a PBEsol single point in VASP, on the coarse mesh, 7 runs (107 to 109 atoms): 1,959 to 4,987 s each on 16 vCPUs (AMD EPYC, Intel Xeon).", "a search for forms and paths with the learned potential PET-OMat-S 1.0, which only proposes structures (109 atoms): 438 s on 8 vCPUs (Intel Xeon).", "a search for forms and paths with the learned potential PET-MAD-S 1.6, which only proposes structures (109 atoms): 107 s on 8 vCPUs (Intel Xeon).", "the choice of the next runs, with any further paths from the learned potential PET-OMat-S 1.0, 4 runs: 1 to 2 s each on 4 vCPUs (AMD EPYC, Intel Xeon).", "a RPBE single point in VASP, to screen a proposed structure, 6 runs (107 to 109 atoms): 1,374 to 2,333 s each on 16 vCPUs (AMD EPYC, Intel Xeon).", "a RPBE relaxation in VASP, with the guest's force constants, 3 runs (108 to 109 atoms): 3,556 to 6,663 s each on 32 vCPUs (AMD EPYC, Intel Xeon).", "a RPBE search for a saddle in VASP, with the guest's force constants and a descent to its ends, 2 runs (109 atoms): 8,380 to 9,129 s each on 32 vCPUs (AMD EPYC, Intel Xeon).", "a search for single sites' forms with the learned potential PET-MAD-S 1.6, which only proposes structures (107 atoms): 349 s on 4 vCPUs (AMD EPYC).", "a search for single sites' forms with the learned potential PET-OMat-S 1.0, which only proposes structures (107 atoms): 123 s on 4 vCPUs (AMD EPYC).", "a RPBE relaxation in VASP (107 atoms): 1,903 s on 32 vCPUs (AMD EPYC).", "a search for the guest's forms at a vacancy with the learned potential PET-OMat-S 1.0, which only proposes structures (108 atoms): 82 s on 8 vCPUs (Intel Xeon).", "a search for the guest's forms at a vacancy with the learned potential PET-MAD-S 1.6, which only proposes structures (108 atoms): 257 s on 8 vCPUs (Intel Xeon)."]}